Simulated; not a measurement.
{"formula": "Rb3ScSi2O7", "space_group": "P6_3/mmc", "property": "Bader charges", "method": {"name": "r²SCAN, with Bader's analysis of the density", "program": "our DFT code", "known_error": "In our tests on over 100 crystals, our DFT code's and VASP's mean charges of an element differed by 0.01 e in the median, and by about 0.3 e at most, in perchlorates, where our DFT code's match a calculation with all the electrons."}, "notes": ["Sites are numbered by element in the order of the structure's list, and are given only where an element's atoms differ by 0.05 e or more.", "A Bader charge is not an oxidation state: in a salt it's usually smaller, and in an alloy it also counts how the atoms share the space.", "Our own script averages the atoms' charges, and gives any maximum of the density on a bond between two like atoms of a non-metal or metalloid to those atoms.", "The remaining notes are on the crystal's structure and ground state.", "The gap in r²SCAN is typically 20 to 30% too narrow, by our tests."], "structure": {"cell": {"a": 5.716, "c": 13.696}, "sites": [["Rb", "2b", 0, 0, 0.25], ["Rb", "4f", "1/3", "2/3", 0.6042], ["Sc", "2a", 0, 0, 0], ["Si", "4f", "1/3", "2/3", 0.1273], ["O", "2c", "1/3", "2/3", 0.25], ["O", "12k", 0.1772, 0.3544, 0.0903]], "relaxed_in": "r²SCAN", "starting_structure": "a guess, made by putting other elements into another crystal's structure, and relaxing or resizing it with learned potentials"}, "values": {"mean_charges_e": {"Rb": 0.84, "Sc": 2.19, "Si": 3.3, "O": -1.62}, "charges_of_unlike_sites_e": {"O1": -1.72, "O2": -1.6}, "mean_basin_volumes_Å3": {"Rb": 23.7, "Sc": 8.6, "Si": 2.8, "O": 15.5}}, "ground_state": {"method": "r²SCAN", "program": "our DFT code", "energy_above_hull_meV_per_atom": 0, "magnetic_order": "none"}, "run_times": {"this_property": ["Our DFT code, r²SCAN single point with Bader charges (26 atoms, 147 k-points): 24 s on 4 vCPUs (AMD EPYC)."]}}